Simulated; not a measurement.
{"title": "Ordered monolayers of R–NH₂ (R = 1H,1H,2H,2H-perfluorodecyl) on bare β-Ga₂O₃(010)", "method": "Plane-wave PAW DFT in VASP 6.6.1, at 0 K with no vibrations. rev-vdW-DF2 relaxed the structures, and r²SCAN+rVV10, optB88-vdW and BEEF-vdW are single points on those. The three vdW-DFs use VASP's recommended PAW datasets at 500 eV, and r²SCAN+rVV10 harder ones at 600 eV. The single points have real-space projectors, a dipole correction and on a metal a finer mesh of k-points than the relaxations. Smearing is Gaussian, of 0.15 eV on a metal and otherwise 0.03, and energies are extrapolated to none. At each density, rigid molecules with extended chains were packed from random starts, the learned potential PET-MAD-S with D3 relaxed and varied the best of those, and DFT relaxed the lowest few. The free molecule is the lowest of up to four conformers, with its chain extended. A second search on the potential began from the lowest arrangements of the heads and their protons that it had found with ethyl tails.", "known_errors": "This kind of calculation missed our marks against measured monolayers, each of which was compared at its measured density, or else at the one with the lowest energy per molecule. For 33 layers the change of work function was off by 0.5 to 0.6 eV (69 to 87%, by the functional), mostly too negative, which is about as poor as guessing one value. Only 8 of those were measured from a clean face, and there rev-vdW-DF2 was off by 0.4 eV (56%). The tilts of 22 were off by 23° (109%), mostly too large. The thicknesses of 13 were off by 18%, and the densities of 18 by 19%, both mostly too small. The energies are unchecked. A second, harder search of 55 random layers found a packing over 0.1 eV lower for 3 of them, by up to 0.3 eV (16%). It moved their changes of work function, which depend strongly on the packing, by about 0.14 eV (12%) on average, and by up to 1.6 eV. Finer k-points moved 16 layers' energies by at most 0.02 eV (0.3% on average). The layer is a perfect crystal with at most three molecules in its cell, on a flat face. So small a cell can space the heads unevenly, which overstates a layer's crowding. A real layer has disordered chains, domains and pinholes, and may rebuild the face, as thiolates do on Cu, Ag and Au by binding adatoms. The search started from the stated form of the head, with acidic protons free to move, so another form may be lower. No barrier to forming the layer, or to its falling apart, was calculated. The energies leave out the entropy that a gas loses on binding, and any solvent, so they don't by themselves say which density forms. ", "face": {"name": "bare β-Ga₂O₃(010)", "made": "The slab was cut from the bulk crystal, with 6 planes, of which the lowest 2 are held. Its back is bare and relaxed. It keeps the lattice constants of r²SCAN+rVV10, and was relaxed again in each layer's own cell.", "known_error": "The values are for the face as it was prepared, unless a doubt says otherwise. "}, "molecule": {"formula": "C₁₀H₆F₁₇N", "smiles": "NCCC(F)(F)C(F)(F)C(F)(F)C(F)(F)C(F)(F)C(F)(F)C(F)(F)C(F)(F)F", "R": "1H,1H,2H,2H-perfluorodecyl"}, "equation": "R–NH₂ → RNH₂*", "notation": "* marks what is on the face, and a negative energy is downhill from the clean face and the gas. A tilt is from the face's normal, and the thickness runs from the clean face's highest atom to each molecule's highest, both other than H, and is averaged over the cell's molecules. The change of work function is that of the vacuum level over the face, against that under the slab. It leaves out band bending.", "layers": [{"molecules_per_nm²": 2.91, "area_per_molecule_Å²": 34.4, "molecules_in_the_cell": 2, "k_points": "2×3", "energy_per_area_in_rev-vdW-DF2_eV_per_nm²": -6.9, "tilt_of_each_tail_degrees": [45, 36], "thickness_Å": 11.9, "gauche_bonds_within_the_cell's_tails": 1, "each_molecule's_bonds_to_the_face_Å": ["N–Ga 2.04", "N–Ga 2.11"], "packings_relaxed_with_the_potential": 240, "DFT's_other_packings_above_it_eV_per_molecule": [0.03, 0.05]}, {"molecules_per_nm²": 1.46, "area_per_molecule_Å²": 68.7, "molecules_in_the_cell": 1, "k_points": "2×3", "energy_per_area_in_rev-vdW-DF2_eV_per_nm²": -3.9, "tilt_of_each_tail_degrees": [75], "thickness_Å": 7.2, "gauche_bonds_within_the_cell's_tails": 0, "each_molecule's_bonds_to_the_face_Å": ["N–Ga 2.02"], "packings_relaxed_with_the_potential": 236, "DFT's_other_packings_above_it_eV_per_molecule": [0.08, 0.08]}], "between_the_densities": {"molecules_per_nm²_with_the_lowest_energy_per_molecule": {"rev-vdW-DF2": 1.46, "r²SCAN+rVV10": 1.46, "optB88-vdW": 1.46, "BEEF-vdW": 1.46}, "one_density_is_within_0.05_eV_of_the_lowest_in_every_method": true, "energy_of_each_added_molecule_eV": {"from 1.46 to 2.91 per nm²": {"rev-vdW-DF2": -2.1, "optB88-vdW": -2.6, "BEEF-vdW": -1.9}}, "note": "An added molecule's energy is a small difference between two layers, which magnifies their errors several times."}, "structure_of_one_layer": {"molecules_per_nm²": 2.91, "cell_Å": [[2.884, 11.854, 0.0], [-5.797, 0.0, 0.0], [0.0, 0.0, 42.0]], "atoms_Å": ["Ga -2.88 7.38 1.37 held", "Ga -0.05 4.48 1.37 held", "Ga 1.46 10.06 1.40 held", "Ga -4.38 1.80 1.40 held", "O -1.26 7.88 1.00 held", "O -1.66 3.98 1.00 held", "O 1.37 8.22 1.04 held", "O -4.30 3.64 1.04 held", "O -4.34 0.07 1.01 held", "O 1.42 11.79 1.01 held", "Ga -1.46 0.98 2.49 held", "Ga -1.47 10.88 2.49 held", "Ga -2.79 4.06 2.47 held", "Ga -0.13 7.80 2.47 held", "O 0.07 2.01 2.72 held", "O -2.99 9.85 2.72 held", "O -2.98 2.07 2.68 held", "O 0.05 9.79 2.68 held", "O 0.10 5.85 2.57 held", "O -3.03 6.01 2.57 held", "Ga -2.93 6.95 4.22", "Ga 0.01 4.94 4.22", "Ga 1.55 9.95 4.28", "Ga -4.47 1.91 4.27", "O -1.30 7.81 4.12", "O -1.61 4.07 4.08", "O 1.30 7.98 4.17", "O -4.23 3.89 4.14", "O -4.30 -0.01 4.11", "O -1.49 0.01 4.15", "Ga -1.47 1.00 5.72", "Ga -1.46 10.85 5.63", "Ga -2.78 4.02 5.59", "Ga -0.13 7.83 5.66", "O 0.15 1.89 5.78", "O -3.06 9.93 5.81", "O -3.04 2.03 5.72", "O 0.10 9.80 5.75", "O 0.05 5.93 5.76", "O -2.95 5.95 5.76", "Ga -2.94 6.88 7.39", "Ga 0.04 4.89 7.36", "Ga 1.55 9.95 7.41", "Ga -4.49 1.89 7.38", "O -1.40 7.96 7.26", "O -1.52 3.94 7.09", "O 1.32 7.96 7.27", "O -4.19 3.87 7.14", "O -1.38 11.77 7.28", "O -1.52 0.04 7.34", "Ga -1.40 1.24 8.78", "Ga -1.46 10.32 8.40", "Ga -2.80 4.07 8.47", "Ga -0.13 7.67 8.67", "O 0.14 2.15 8.79", "O -3.06 9.84 8.94", "O -2.95 2.26 8.91", "O 0.13 9.63 8.87", "O 0.17 5.87 8.87", "O -2.81 5.83 8.92", "N -7.00 0.06 10.43", "C -5.76 0.36 11.20", "C -5.82 1.73 11.86", "C -4.68 1.86 12.85", "F -3.46 1.66 12.21", "F -4.76 0.88 13.83", "C -4.61 3.24 13.57", "F -4.12 4.17 12.68", "F -5.88 3.61 13.91", "C -3.73 3.26 14.87", "F -4.41 2.59 15.85", "F -2.56 2.60 14.60", "C -3.41 4.69 15.41", "F -2.56 5.32 14.54", "F -4.59 5.38 15.45", "C -2.76 4.72 16.84", "F -1.73 3.83 16.86", "F -3.70 4.34 17.75", "C -2.21 6.13 17.26", "F -3.15 7.08 16.96", "F -1.08 6.39 16.55", "C -1.87 6.24 18.79", "F -3.03 6.25 19.50", "F -1.13 5.15 19.16", "C -1.06 7.52 19.19", "F -1.66 8.63 18.70", "F -1.02 7.60 20.53", "F 0.20 7.45 18.72", "H -7.82 0.04 11.05", "H -6.87 -0.89 10.00", "H -4.93 0.36 10.47", "H -5.60 -0.44 11.94", "H -5.73 2.51 11.09", "H -6.76 1.86 12.42", "N 4.51 7.56 10.43", "C 5.17 6.89 11.57", "C 6.60 7.39 11.82", "C 6.75 8.78 12.40", "F 5.86 9.67 11.82", "F 8.03 9.24 12.13", "C 6.57 8.90 13.94", "F 5.24 8.74 14.23", "F 7.27 7.88 14.52", "C 7.08 10.24 14.58", "F 8.44 10.19 14.63", "F 6.71 11.29 13.79", "C 6.53 10.49 16.03", "F 5.25 10.97 15.92", "F 6.50 9.29 16.69", "C 7.39 11.50 16.86", "F 7.69 12.57 16.07", "F 8.54 10.88 17.24", "C 6.66 12.02 18.15", "F 6.05 10.97 18.77", "F 5.70 12.92 17.78", "C 7.62 12.71 19.18", "F 8.41 11.76 19.76", "F 8.42 13.60 18.52", "C 6.89 13.48 20.33", "F 6.03 12.65 20.98", "F 7.82 13.92 21.21", "F 6.20 14.54 19.86", "H 4.05 8.43 10.69", "H 3.79 6.89 10.04", "H 5.26 5.83 11.30", "H 4.56 6.97 12.48", "H 7.13 6.69 12.49", "H 7.16 7.38 10.87"]}, "run_times": ["rev-vdW-DF2 relaxation of a molecule in VASP, with the learned potential PET-MAD-S choosing the steps, 2 runs (34 atoms): 573 to 950 s each on 32 vCPUs (AMD EPYC, Intel Xeon).", "single points of a molecule in VASP, in rev-vdW-DF2, optB88-vdW, BEEF-vdW (34 atoms): 1,063 s on 32 vCPUs (AMD EPYC).", "single points of a molecule in VASP, in r²SCAN+rVV10 (34 atoms): 461 s on 32 vCPUs (AMD EPYC).", "search over packings with the learned potential PET-MAD-S and D3, 6 runs (80 to 128 atoms): 348 to 1,305 s each on 32 vCPUs (AMD EPYC, Intel Xeon).", "rev-vdW-DF2 relaxation in VASP, with the learned potential PET-MAD-S choosing the steps, 9 runs (60 to 128 atoms): 527 to 2,464 s each on 32 vCPUs (AMD EPYC, Intel Xeon).", "single points in VASP, in rev-vdW-DF2, optB88-vdW, BEEF-vdW, 3 runs (60 to 128 atoms): 964 to 2,244 s each on 32 vCPUs (AMD EPYC, Intel Xeon).", "single points in VASP, in r²SCAN+rVV10, 3 runs (60 to 128 atoms): 4,494 to 6,651 s each on 32 vCPUs (AMD EPYC, Intel Xeon).", "single points in VASP, in rev-vdW-DF2, with spin, 2 runs (94 to 128 atoms): 925 to 1,609 s each on 32 vCPUs (AMD EPYC, Intel Xeon).", "search over packings with the learned potential PET-MAD-S and D3, 6 runs (70 to 94 atoms): 253 to 653 s each on 16 vCPUs (AMD EPYC, Intel Xeon)."]}